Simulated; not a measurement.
{"material": "I-42d AgGaTe₂(110) on R3m GeTe(11-20)", "family": "junctions of semiconductors and insulators", "design": {"substrate": "GeTe", "film": "AgGaTe2", "fit": 1}, "method": "One abrupt interface between two stoichiometric slabs in vacuum, at 0 K, with the film strained to the substrate. Indices are on the axes of each space group's standard setting. Each crystal was relaxed beforehand in r²SCAN+rVV10 in VASP. The learned potential PET-MAD ranked its faces and endings, and with D3 chose the arrangement, and but for magnetic metals and some other magnets set the film's thinning and inner displacements and each slab's far face, which DFT holds as they are. r²SCAN+rVV10 in our DFT code (PAW, 480 eV, dipole correction) relaxed up to 6 Å on each side of the interface, and the same atoms of each slab alone, for up to three pairs of endings. The values are those of the pair with the highest work of separation less the cost of its two cuts, which is the potential's less what the bare slabs gain in DFT. Band edges are those of the unstrained bulk crystals in HSE06, plus any spin–orbit shift, lined up by the atoms' potentials in each slab's middle, and followed to the interface along any field there. The spin–orbit shifts of GeTe are HSE06's own, on that build. They're how far the whole zone's edges move, against the mean potential, when the coupling is turned on. The spin–orbit shifts of AgGaTe₂ are from r²SCAN in VASP.", "check_against_measurements": {"summary": "The valence offsets were compared with published measurements on 103 pairs, whatever face was measured, and the conduction offsets on 40, many of them derived from measured gaps. They were 0.91 and 0.93 eV off (root mean square). Half of the valence offsets were within 0.38 eV, but 19 missed by over 1 eV, and the worst by 3.9 eV. Sorted afterwards, those with a face that is said to be made neutral by a partly filled plane, or with a warning of a field, did no better than predicting no change, and those with a gap of over 6 eV were about 1.2 eV off. The work and the dipole are unchecked. About a fifth of the library was added after this comparison: most of its magnets, ordered alloys and semimetals, every crystal of over 24 atoms, and those with Pr, Nd or a noble gas.", "properties": {"valence offset": {"bar": "missed, with a mean error in a change of 0.92 eV, against a bar of 0.35 and 1.76 for predicting no change", "least_change_taken_as_resolved": "0.95 eV"}, "conduction offset": {"bar": "missed, with a mean error in a change of 0.70 eV, against a bar of 0.35 and 1.42 for predicting no change", "least_change_taken_as_resolved": "0.95 eV"}}}, "known_limit": "Our DFT code often warns that a k-mesh, which is shifted off Γ, lacks the crystal's symmetry. For 107 bulk crystals with that warning, the HSE06 gaps were within 0.1 eV of VASP's. Its effect on the slabs is untested.", "warnings": ["Nothing tests how far the two crystals would react in time, or whether this interface could be grown. Other faces, endings or oxygen contents can give very different values."], "caution": "Some of these results are doubtful; see the notes after them.", "substrate": {"formula": "GeTe", "space_group": "R3m", "lattice_lengths_A": [4.177, 4.177, 10.751], "face": "(11-20)", "cells_in_the_ending": 1, "outer_planes_before_relaxing": "GeTe, GeTe at 2.1 Å", "on_the_relaxed_bare_face": "each element's outermost atom lies at a depth of 0.0 Å for Te and 0.2 Å for Ge", "hse06_gap_eV": 0.6, "r2scan_rvv10_gap_without_spin_orbit_coupling_eV": 0.55, "spin_orbit_coupling_included": true, "bare_ionisation_energy_eV": 4.64, "bare_electron_affinity_eV": 4.03}, "film": {"formula": "AgGaTe2", "space_group": "I-42d", "lattice_lengths_A": [6.32, 6.32, 12.068], "face": "(110)", "cells_in_the_ending": 1, "outer_planes_before_relaxing": "AgGaTe₂, AgGaTe₂ at 2.3 Å", "on_the_relaxed_bare_face": "each element's outermost atom lies at a depth of 0.0 Å for Te, 1.3 Å for Ga and 1.3 Å for Ag", "note": "The lattice lengths are the unstrained crystal's, and the bare levels the strained film's.", "hse06_gap_eV": 1.06, "r2scan_rvv10_gap_without_spin_orbit_coupling_eV": 0.77, "spin_orbit_coupling_included": true, "bare_ionisation_energy_eV": 5.16, "bare_electron_affinity_eV": 4.1}, "fit": "1 cell of AgGaTe₂(110) on 2 of GeTe(11-20), with [1-1-1] along [1-100], in 51.9 Å² and 84 atoms; the film is strained by +0.8% and −4.6% in the plane and +1.6% along its normal", "values": {"valence_offset_eV": -0.57, "conduction_offset_eV": -0.12, "work_of_separation_J_per_m2": 0.64, "shortest_distance_across_A": 2.66, "interface_dipole_eV": -0.05, "alignment": "between types I and II, as the two conduction edges are nearly level"}, "standard_errors": {}, "definitions": {"valence_offset_eV": "The film's valence edge less the substrate's.", "conduction_offset_eV": "The film's conduction edge less the substrate's.", "work_of_separation_J_per_m2": "The energy to part the interface into two relaxed slabs, with the film still strained.", "shortest_distance_across_A": "The shortest distance between an atom of the substrate and one of the film.", "interface_dipole_eV": "How far joining raises the film's levels against the substrate's, from where a common vacuum level puts them."}, "search": ["the learned potential PET-MAD, with D3's dispersion, relaxed 32 placings, and has a work of separation of 0.65 J/m² for this one", "GeTe ends, before relaxing and in one cell of its face, in GeTe, GeTe at 2.1 Å", "AgGaTe₂ ends, before relaxing and in one cell of its face, in AgGaTe₂, AgGaTe₂ at 2.3 Å"], "other_endings": [], "bonding": "shortest distance across 2.66 Å (Ga–Te, the film's atom first); contacts within 1.17 times their covalent radii and 0.7 Å of both atoms' shortest: Ga–Te 1.9 per nm² at 2.66 Å, Te–Ge 1.9 per nm² at 2.85 Å, Ag–Te 1.9 per nm² at 2.94 Å", "structure": {"cell_A": [[-4.039, 6.002, 0.0], [-4.6, -6.002, 0.0], [0.0, 0.0, 57.6]], "symbols": "Ge Te Ge Te Ge Te Ge Te Ge Te Ge Te Ge Te Ge Te Ge Te Ge Te Ge Te Ge Te Ge Te Ge Te Ge Te Ge Te Ge Te Ge Te Ge Te Ge Te Ge Te Ge Te Te Ag Ga Te Te Ag Ga Te Te Ag Ga Te Te Ag Ga Te Te Ag Ga Te Te Ag Ga Te Te Ag Ga Te Te Ag Ga Te Te Ag Ga Te Te Ag Ga Te", "substrate_atoms": 44, "positions_from_the_learned_potential_A": [[-4.62, 0.07, 6.89], [-4.82, -3.24, 6.62], [-2.24, 2.94, 8.5], [-6.84, -0.22, 8.69], [-4.41, 0.08, 10.97], [-4.78, -3.21, 10.89], [-2.04, 2.99, 12.95], [-6.79, -0.21, 12.95], [-4.34, -0.01, 15.04], [-4.77, -3.21, 15.04], [-2.04, 2.99, 17.13], [-6.79, -0.21, 17.13], [-4.34, -0.01, 19.22], [-4.77, -3.21, 19.22], [-2.04, 2.99, 21.3], [-6.79, -0.21, 21.3], [-4.39, 0.04, 23.35], [-4.77, -3.21, 23.42], [-2.1, 2.97, 25.57], [-6.82, -0.21, 25.5], [-4.42, -0.07, 27.55], [-4.77, -3.24, 27.59], [-0.3, 0.07, 6.89], [-4.53, 2.76, 6.62], [-2.52, -3.07, 8.5], [-2.52, -0.22, 8.69], [-0.09, 0.08, 10.97], [-4.5, 2.79, 10.89], [-2.32, -3.01, 12.95], [-2.47, -0.21, 12.95], [-0.02, -0.01, 15.04], [-4.49, 2.79, 15.04], [-2.32, -3.01, 17.13], [-2.47, -0.21, 17.13], [-0.02, -0.01, 19.22], [-4.49, 2.79, 19.22], [-2.32, -3.01, 21.3], [-2.47, -0.21, 21.3], [-0.04, -0.01, 23.37], [-4.51, 2.8, 23.41], [-2.54, -3.06, 25.65], [-2.52, -0.23, 25.53], [-0.18, 0.07, 27.45], [-4.49, 2.73, 27.58], [-5.14, -3.56, 50.98], [-2.6, 1.31, 49.69], [-7.28, 1.4, 49.72], [-5.03, 2.56, 50.31], [-7.18, -0.69, 48.17], [-5.08, -2.62, 48.38], [-4.81, 3.92, 48.1], [-2.97, -0.7, 47.93], [-4.9, 2.41, 45.92], [-7.12, 0.81, 45.86], [-2.85, 0.84, 45.83], [-5.32, -3.63, 45.75], [-3.02, -0.63, 43.66], [-4.81, 3.81, 43.54], [-5.14, -2.16, 43.58], [-7.2, -0.59, 43.49], [-5.18, -3.59, 41.38], [-2.8, 0.81, 41.33], [-7.17, 0.84, 41.29], [-5.04, 2.37, 41.21], [-7.34, -0.63, 39.12], [-5.09, -2.19, 39.0], [-4.86, 3.84, 39.04], [-2.88, -0.59, 38.95], [-4.9, 2.41, 36.84], [-7.12, 0.81, 36.79], [-2.85, 0.84, 36.75], [-5.32, -3.63, 36.67], [-2.99, -0.67, 34.61], [-4.74, 3.81, 34.47], [-5.14, -2.15, 34.51], [-7.17, -0.54, 34.37], [-5.23, -3.59, 32.32], [-2.86, 0.77, 32.31], [-7.16, 0.9, 32.15], [-5.04, 2.42, 32.1], [-7.23, -0.57, 29.95], [-4.78, -1.94, 30.2], [-4.85, 3.9, 29.96], [-2.63, -0.24, 29.75]], "relaxed_positions_A": [[-4.62, 0.07, 6.89], [-4.82, -3.24, 6.62], [-2.24, 2.94, 8.5], [-6.84, -0.22, 8.69], [-4.41, 0.08, 10.97], [-4.78, -3.21, 10.89], [-2.04, 2.99, 12.95], [-6.79, -0.21, 12.95], [-4.34, -0.01, 15.04], [-4.77, -3.21, 15.04], [-2.04, 2.99, 17.13], [-6.79, -0.21, 17.13], [-4.34, -0.01, 19.22], [-4.77, -3.21, 19.22], [-2.04, 2.99, 21.3], [-6.79, -0.21, 21.3], [-4.39, 0.05, 23.31], [-4.75, -3.2, 23.37], [-2.06, 2.96, 25.5], [-6.82, -0.19, 25.48], [-4.43, -0.07, 27.49], [-4.76, -3.21, 27.52], [-0.3, 0.07, 6.89], [-4.53, 2.76, 6.62], [-2.52, -3.07, 8.5], [-2.52, -0.22, 8.69], [-0.09, 0.08, 10.97], [-4.5, 2.79, 10.89], [-2.32, -3.01, 12.95], [-2.47, -0.21, 12.95], [-0.02, -0.01, 15.04], [-4.49, 2.79, 15.04], [-2.32, -3.01, 17.13], [-2.47, -0.21, 17.13], [-0.02, -0.01, 19.22], [-4.49, 2.79, 19.22], [-2.32, -3.01, 21.3], [-2.47, -0.21, 21.3], [-0.04, -0.0, 23.34], [-4.51, 2.81, 23.37], [-2.51, -3.06, 25.61], [-2.52, -0.19, 25.5], [-0.19, 0.06, 27.38], [-4.47, 2.76, 27.53], [-5.13, -3.56, 50.94], [-2.59, 1.31, 49.65], [-7.27, 1.4, 49.68], [-5.02, 2.56, 50.27], [-7.18, -0.69, 48.13], [-5.07, -2.62, 48.33], [-4.81, 3.91, 48.05], [-2.96, -0.7, 47.89], [-4.9, 2.41, 45.87], [-7.11, 0.81, 45.82], [-2.84, 0.84, 45.78], [-5.32, -3.63, 45.7], [-3.01, -0.63, 43.61], [-4.81, 3.81, 43.5], [-5.14, -2.16, 43.54], [-7.2, -0.59, 43.44], [-5.18, -3.59, 41.34], [-2.79, 0.81, 41.28], [-7.16, 0.84, 41.24], [-5.04, 2.37, 41.17], [-7.33, -0.63, 39.08], [-5.09, -2.19, 38.96], [-4.86, 3.84, 39.0], [-2.88, -0.59, 38.91], [-4.9, 2.41, 36.8], [-7.11, 0.81, 36.74], [-2.84, 0.84, 36.71], [-5.32, -3.63, 36.63], [-2.98, -0.68, 34.58], [-4.72, 3.79, 34.42], [-5.14, -2.16, 34.47], [-7.17, -0.54, 34.32], [-5.24, -3.6, 32.29], [-2.89, 0.74, 32.27], [-7.18, 0.87, 32.09], [-5.05, 2.41, 32.06], [-7.25, -0.58, 29.91], [-4.8, -1.95, 30.17], [-4.87, 3.88, 29.91], [-2.64, -0.27, 29.7]], "largest_force_eV_per_A": 0.018}, "notes_on_the_results": {"warnings": ["The comparison with measurements had no search of the whole zone, and took every spin–orbit shift from r²SCAN, so it doesn't test how the edges of GeTe are found here."]}, "run_times": ["structure search with the learned potential PET-MAD and D3 (84 atoms): 105 s on 16 vCPUs (Intel Xeon).", "r²SCAN+rVV10 potentials and edges of a bulk crystal in our DFT code, 2 runs (2 to 8 atoms): 8 to 11 s each on 16 vCPUs (AMD EPYC).", "HSE06 band edges of a bulk crystal in our DFT code, 2 runs (2 to 8 atoms): 11 to 13 s each on 16 vCPUs (AMD EPYC).", "r²SCAN+rVV10 relaxation of a slab in our DFT code, 3 runs (40 to 84 atoms): 27 to 117 s each on 16 vCPUs (AMD EPYC).", "r²SCAN+rVV10 single point of a slab in our DFT code, 3 runs (40 to 84 atoms): 38 to 128 s each on 16 vCPUs (AMD EPYC).", "HSE06 band edges of GeTe, at listed points and over the zone, in our DFT code (2 atoms): 11 s on 16 vCPUs (AMD EPYC).", "HSE06 band edges of GeTe over the zone, without and with spin–orbit coupling, each started from r²SCAN, in our DFT code (2 atoms): 110 s on 16 vCPUs (Intel Xeon).", "HSE06 band edges of AgGaTe₂, at listed points and over the zone, in our DFT code (8 atoms): 16 s on 16 vCPUs (AMD EPYC)."]}